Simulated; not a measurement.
{"property": "nucleation of a metal on a surface: a small cluster, flat against heaped", "metal": "Pt", "atoms": 3, "substrate": "bare wurtzite ZnO(10-10)", "series": ["Pt clusters on bare wurtzite ZnO(10-10), by the number of atoms", "Clusters of 3 atoms on bare wurtzite ZnO(10-10), by the metal", "Clusters of 3 Pt atoms, by the substrate"], "slab": "The slab was cut from the bulk crystal, with 4 bilayers, of which the lowest 2 are held. Its back is bare and relaxed. Its cell has 128 atoms.", "method": "Plane-wave PAW DFT, with a dipole correction, a 2×2 k-mesh shifted off Γ and 0.03 eV of Gaussian smearing, from which the energies are extrapolated to none. r²SCAN+rVV10 (cutoff 570 eV) chose the structures. PBEsol (510 eV) and rev-vdW-DF2 (510 eV) relaxed those again wherever they give a value, with no wider search. All are on r²SCAN+rVV10's lattice. In the DFT code each final energy had a search for lower electronic states with collinear spins, which doesn't try every magnetic order. There is no spin–orbit, zero-point or thermal term, and no vibrations were calculated. The free atom is in each method's lowest state, which needn't be the real atom's.", "search": "The learned potentials PET-MAD-S v1.6.0 and PET-OMat-S v1.0.0 (with D3) and a third one relaxed 370 random, grown and altered starts, and any that split or came within 4.3 Å of its periodic image was dropped. r²SCAN+rVV10 at 450 eV on a 1×1 k-mesh shifted off Γ began to relax 20 of their low structures, and went on with 4, of which 3 had the full settings. A potential also chose some of the relaxations' steps, but every structure here ends on DFT's own forces (at most 0.06 eV/Å, or 0.08 in the other relaxed methods).", "definitions": "A cluster is heaped if an atom sits on top of others, or stands over 1.2 Å above one and clearly further from the slab, so an upright one counts. Any other is called flat, and can be tilted, puckered or even three-dimensional. Either may be a saddle. One under which a bond of the slab has parted counts apart, as reacted. Reactions, alloying and defects weren't searched for. But for their difference, the energies are of the lower of flat and heaped, and a positive binding is a gain.", "known_errors": "This method missed our own marks against measurements. In r²SCAN+rVV10, dimers' binding on metals had a median error of 47% (0.09 eV; always guessing the measured median gives 34%), too strong in 6 of 14, with the right sign in 10 of 11 changes over 0.1 eV. Lone atoms' binding, nearly all on metals, had a median error of 26% (0.53 eV; always guessing the measured median gives 15%), too strong in 21 of 26, with the right sign in 48 of 62 changes over 0.1 eV. Whether the flat cluster of six is the lower gave the observed wetting in 50 of 59 pairs, and wrongly said 'wets' in 9 and 'does not wet' in 0, while guessing that metals alone are wetted gets 50. No nitride, silica or passivated face was among these. A search of twice the effort from another seed, on 25 random pairs of this sort, ended over 0.1 eV lower for 8 of 129 structures and as much higher for 1 (by at most 1.2 eV, or 11% of that one's binding against free atoms). It found 6 forms that the first hadn't, and missed 3. With a denser mesh (and a metal one layer thicker) or a wider sheet, the binding per atom of 12 clusters of four against free atoms moved by at most 0.09 eV (2%). Heaped less flat moved by at most 0.11 eV (10% of its mean size), but for one case whose new search missed the lowest heap, by 2.0 eV.", "doubts": ["Some of these results are doubtful; see the notes after them."], "note": "Its flat form's atoms differ in height by 0.9 Å, so that form isn't a level layer.", "energies_eV": {"heaped less flat, for the whole cluster (positive if flat is lower)": {"r²SCAN+rVV10": 0.58, "PBEsol": 0.62, "rev-vdW-DF2": 0.53}, "binding per atom, against lone adatoms": {"r²SCAN+rVV10": 1.08, "PBEsol": 1.21, "rev-vdW-DF2": 1.03}, "binding of the last atom, against a lone adatom": {"r²SCAN+rVV10": 2.0, "PBEsol": 2.43, "rev-vdW-DF2": 2.06}, "energy per atom over the bulk metal": {"r²SCAN+rVV10": 1.94, "PBEsol": 2.04, "rev-vdW-DF2": 1.85}, "binding per atom, against free atoms": {"r²SCAN+rVV10": 4.17, "PBEsol": 4.37, "rev-vdW-DF2": 4.05}}, "agreement_on_the_sign": {"heaped less flat, for the whole cluster (positive if flat is lower)": "all 3 methods agree", "binding per atom, against lone adatoms": "all 3 methods agree"}, "reacted_over_the_lowest_intact_in_r²SCAN+rVV10_eV": -0.2, "structures_in_r²SCAN+rVV10": {"surface_cell_ang": [[12.9, 0.0], [0.0, 10.39]], "flat": {"shape": "planar", "raised_atoms": 0, "distances_between_neighbours_ang": [2.41, 2.51, 2.51], "each_atom's_nearest_in_the_slab_ang": ["O 2.07", "Zn 2.73, Zn 2.73", "O 2.07"], "heights_over_the_clean_slab's_highest_atom_but_H_ang": [1.47, 2.41, 1.47], "largest_move_of_a_slab_atom_but_H_ang": 0.49, "bader_charge_e": -0.01, "atoms'_Hirshfeld_moments_muB": [0.0, 0.0, 0.0], "moment_of_the_cell_muB": 0.0, "highest_filled_and_lowest_empty_level_on_the_mesh_from_the_vacuum_eV": [-5.36, -4.76], "binding_within_the_cluster_lifted_off_and_frozen_eV": 7.38, "binding_of_that_frozen_cluster_to_the_slab_eV": 5.13, "distance_to_its_periodic_image_ang": 8.5, "atoms_from_its_middle_ang": ["Pt 1.20 -0.66 -0.31", "Pt 0.00 1.32 0.63", "Pt -1.20 -0.66 -0.31"], "nearest_slab_atoms_ang": ["O 1.67 -2.04 -1.78", "O -1.67 -2.04 -1.79", "Zn 1.47 1.46 -1.67", "Zn -1.47 1.46 -1.67", "Zn 0.00 -1.20 -2.72", "O 0.00 0.74 -2.87", "Zn -3.26 -1.22 -2.66", "Zn 3.26 -1.22 -2.66", "O -3.14 0.73 -2.67", "O 3.15 0.73 -2.67"]}, "heaped": {"shape": "planar", "raised_atoms": 1, "distances_between_neighbours_ang": [2.37, 2.38], "each_atom's_nearest_in_the_slab_ang": ["O 2.04", "Zn 3.24", "O 2.04"], "heights_over_the_clean_slab's_highest_atom_but_H_ang": [1.69, 3.15, 1.55], "largest_move_of_a_slab_atom_but_H_ang": 0.51, "bader_charge_e": -0.07, "atoms'_Hirshfeld_moments_muB": [0.5, 0.9, 0.5], "moment_of_the_cell_muB": 2.0, "highest_filled_and_lowest_empty_level_on_the_mesh_from_the_vacuum_eV": [-5.28, -4.72], "binding_within_the_cluster_lifted_off_and_frozen_eV": 6.3, "binding_of_that_frozen_cluster_to_the_slab_eV": 5.63, "distance_to_its_periodic_image_ang": 7.6, "atoms_from_its_middle_ang": ["Pt 1.02 1.52 -0.44", "Pt -0.10 0.02 1.02", "Pt -0.91 -1.54 -0.58"], "nearest_slab_atoms_ang": ["O -1.34 -2.87 -2.08", "O 1.87 2.43 -2.06", "Zn 1.91 0.30 -2.31", "Zn -1.19 0.49 -2.00", "Zn 0.31 -2.13 -3.02", "Zn 0.24 2.95 -3.03", "O -1.34 2.37 -2.21", "Zn -2.97 -2.12 -2.95", "O 0.30 -0.20 -3.23"]}, "reacted": {"shape": "planar", "distances_between_neighbours_ang": [2.44, 2.55, 2.55], "each_atom's_nearest_in_the_slab_ang": ["O 1.89", "O 1.89", "Zn 2.51, Zn 2.51"], "heights_over_the_clean_slab's_highest_atom_but_H_ang": [1.19, 1.19, 2.06], "slab_bonds_parted": {"O–Zn": 4}, "largest_move_of_a_slab_atom_but_H_ang": 1.71, "bader_charge_e": -0.09, "atoms'_Hirshfeld_moments_muB": [0.0, 0.0, 0.0], "moment_of_the_cell_muB": 0.0, "highest_filled_and_lowest_empty_level_on_the_mesh_from_the_vacuum_eV": [-5.63, -4.96], "distance_to_its_periodic_image_ang": 8.5, "atoms_from_its_middle_ang": ["Pt -1.22 0.69 -0.29", "Pt 1.22 0.69 -0.29", "Pt 0.00 -1.38 0.58"], "nearest_slab_atoms_ang": ["O -2.22 2.25 -0.66", "O 2.21 2.25 -0.66", "Zn 1.49 -1.55 -1.43", "Zn -1.49 -1.55 -1.43", "Zn 0.00 1.43 -2.40", "Zn 3.35 1.61 -2.26", "Zn -3.35 1.61 -2.26", "O 0.00 -2.01 -2.59"]}}, "lone_adatom": {"binding_against_the_free_atom_eV": {"r²SCAN+rVV10": 3.09, "PBEsol": 3.16, "rev-vdW-DF2": 3.02}, "in_r²SCAN+rVV10": {"each_atom's_nearest_in_the_slab_ang": ["O 1.94"], "heights_over_the_clean_slab's_highest_atom_but_H_ang": [1.5], "largest_move_of_a_slab_atom_but_H_ang": 0.47, "bader_charge_e": -0.06, "atoms'_Hirshfeld_moments_muB": [0.0], "moment_of_the_cell_muB": 0.0, "highest_filled_and_lowest_empty_level_on_the_mesh_from_the_vacuum_eV": [-5.67, -4.11]}}, "free_atom's_unpaired_electrons": {"r²SCAN+rVV10": 2.0, "PBEsol": 2.0, "rev-vdW-DF2": 2.0, "HSE06+D3(BJ)": 2.0}, "bulk_metal_cohesive_energy_eV": {"r²SCAN+rVV10": 6.11, "PBEsol": 6.41, "rev-vdW-DF2": 5.9}, "clean_slab_in_r²SCAN+rVV10": {"band_edges_from_the_vacuum_on_a_2x2_mesh_through_Gamma_eV": [-5.91, -4.65]}, "other_runs": "Those of the lone adatom, the clean slab and the other references are in this pair's record of two atoms, and each smaller cluster's in its own.", "notes_on_the_results": {"doubts": ["The lone adatom is only metastable. A separate search found one that stretches or opens a bond of the surface, and is more strongly bound by 0.49 eV in r²SCAN+rVV10 (14% of its binding).", "With 3 Pt a reacted structure lies lower in r²SCAN+rVV10, so the intact ones that the energies use are only metastable.", "The program questioned the state or energy of the free atom in PBEsol (fractionally_occupied_shell) and the free atom in rev-vdW-DF2 (fractionally_occupied_shell)."]}, "run_times": ["relaxations with a learned potential, and not DFT, 4 runs (131 atoms): 1 to 8 s each on one shared H100.", "search for a cluster's structures on the learned potential PET-MAD-S v1.6.0 (131 atoms): 349 s on 8 vCPUs (Intel Xeon).", "search for a cluster's structures on the learned potential PET-OMat-S v1.0.0 (131 atoms): 829 s on 8 vCPUs (AMD EPYC).", "r²SCAN+rVV10 points of a first look at a cluster, in the DFT code, 11 runs (131 atoms): 227 to 685 s each on 8 vCPUs (AMD EPYC, AMD EPYC 9755, Intel Xeon).", "r²SCAN+rVV10 points of a first look at a cluster (first steps chosen on PET-MAD-S v1.6.0, corrected to them), in the DFT code, 5 runs (131 atoms): 280 to 543 s each on 8 vCPUs (AMD EPYC 9755, Intel Xeon).", "r²SCAN+rVV10 points of a first look at a cluster (first steps chosen on PET-OMat-S v1.0.0, corrected to them), in the DFT code, 4 runs (131 atoms): 230 to 676 s each on 8 vCPUs (AMD EPYC, AMD EPYC 9755, Intel Xeon).", "r²SCAN+rVV10 points that relax a cluster, in the DFT code (131 atoms): 193 s on 8 vCPUs (AMD EPYC 9755).", "r²SCAN+rVV10 points that relax a cluster (first steps chosen on PET-OMat-S v1.0.0, corrected to them), in the DFT code, 2 runs (131 atoms): 127 to 832 s each on 8 vCPUs (AMD EPYC 9755, Intel Xeon).", "r²SCAN+rVV10 points that relax a cluster, with the search for lower states (first steps chosen on PET-MAD-S v1.6.0, corrected to them), in the DFT code (131 atoms): 1,585 s on 16 vCPUs (Intel Xeon 6975P-C).", "r²SCAN+rVV10 points that relax a cluster, with the search for lower states, in the DFT code (131 atoms): 1,723 s on 16 vCPUs (AMD EPYC 9755).", "r²SCAN+rVV10 points that relax a cluster, with the search for lower states (first steps chosen on PET-OMat-S v1.0.0, corrected to them), in the DFT code (131 atoms): 1,696 s on 16 vCPUs (Intel Xeon).", "PBEsol points that relax a cluster, with the search for lower states (first steps chosen on PET-MAD-S v1.6.0, corrected to them), in the DFT code (131 atoms): 656 s on 16 vCPUs (Intel Xeon).", "rev-vdW-DF2 points that relax a cluster, with the search for lower states (first steps chosen on PET-MAD-S v1.6.0, corrected to them), in the DFT code (131 atoms): 533 s on 16 vCPUs (Intel Xeon 6975P-C).", "r²SCAN+rVV10 single points of a cluster lifted off its slab, with the search for lower states, in the DFT code, 2 runs (3 atoms): 285 to 350 s each on 8 vCPUs (AMD EPYC 9755, Intel Xeon).", "PBEsol points that relax a cluster, with the search for lower states, in the DFT code (131 atoms): 345 s on 16 vCPUs (AMD EPYC).", "rev-vdW-DF2 points that relax a cluster, with the search for lower states, in the DFT code (131 atoms): 348 s on 16 vCPUs (AMD EPYC)."]}